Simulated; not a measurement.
{"material": "Cmcm Sr₃Sn₂O₇(100) on Ibam SiS₂(010)", "family": "junctions of semiconductors and insulators", "design": {"substrate": "SiS2", "film": "Sr3Sn2O7", "fit": 1}, "method": "One abrupt interface between two stoichiometric slabs in vacuum, at 0 K, with the film strained to the substrate. Indices are on the axes of each space group's standard setting. Each crystal was relaxed beforehand in r²SCAN+rVV10 in VASP. The learned potential PET-MAD ranked its faces and endings, and with D3 chose the arrangement, and but for magnetic metals and some other magnets set the film's thinning and inner displacements and each slab's far face, which DFT holds as they are. r²SCAN+rVV10 in our DFT code (PAW, 480 eV, dipole correction) relaxed up to 6 Å on each side of the interface, and the same atoms of each slab alone, for up to three pairs of endings. The values are those of the pair with the highest work of separation less the cost of its two cuts, which is the potential's less what the bare slabs gain in DFT. Band edges are those of the unstrained bulk crystals in HSE06, plus any spin–orbit shift from r²SCAN in VASP, lined up by the atoms' potentials in each slab's middle, and followed to the interface along any field there.", "check_against_measurements": {"summary": "The valence offsets were compared with published measurements on 103 pairs, whatever face was measured, and the conduction offsets on 40, many of them derived from measured gaps. They were 0.91 and 0.93 eV off (root mean square). Half of the valence offsets were within 0.38 eV, but 19 missed by over 1 eV, and the worst by 3.9 eV. Sorted afterwards, those with a face that is said to be made neutral by a partly filled plane, or with a warning of a field, did no better than predicting no change, and those with a gap of over 6 eV were about 1.2 eV off. The work and the dipole are unchecked. About a fifth of the library was added after this comparison: most of its magnets, ordered alloys and semimetals, every crystal of over 24 atoms, and those with Pr, Nd or a noble gas.", "properties": {"valence offset": {"bar": "missed, with a mean error in a change of 0.92 eV, against a bar of 0.35 and 1.76 for predicting no change", "least_change_taken_as_resolved": "0.95 eV"}, "conduction offset": {"bar": "missed, with a mean error in a change of 0.70 eV, against a bar of 0.35 and 1.42 for predicting no change", "least_change_taken_as_resolved": "0.95 eV"}}}, "known_limit": "Our DFT code often warns that a k-mesh, which is shifted off Γ, lacks the crystal's symmetry. For 107 bulk crystals with that warning, the HSE06 gaps were within 0.1 eV of VASP's. Its effect on the slabs is untested.", "warnings": ["Nothing tests how far the two crystals would react in time, or whether this interface could be grown. Other faces, endings or oxygen contents can give very different values."], "substrate": {"formula": "SiS2", "space_group": "Ibam", "lattice_lengths_A": [5.58, 9.494, 5.525], "face": "(010)", "cells_in_the_ending": 1, "outer_planes_before_relaxing": "S₂, Si₂ at 1.1 Å, S₂ at 2.3 Å", "on_the_relaxed_bare_face": "each element's outermost atom lies at a depth of 0.0 Å for S and 1.2 Å for Si", "hse06_gap_eV": 3.88, "r2scan_rvv10_gap_without_spin_orbit_coupling_eV": 3.13, "spin_orbit_coupling_included": false, "bare_ionisation_energy_eV": 6.88, "bare_electron_affinity_eV": 3.01}, "film": {"formula": "Sr3Sn2O7", "space_group": "Cmcm", "lattice_lengths_A": [20.533, 5.791, 5.709], "face": "(100)", "cells_in_the_ending": 1, "outer_planes_before_relaxing": "Sr₂O₂, Sn₂O₂ at 1.9 Å, O₂ at 2.3 Å", "on_the_relaxed_bare_face": "each element's outermost atom lies at a depth of 0.0 Å for O, 0.1 Å for Sr and 2.1 Å for Sn", "note": "The lattice lengths are the unstrained crystal's, and the bare levels the strained film's.", "hse06_gap_eV": 4.13, "r2scan_rvv10_gap_without_spin_orbit_coupling_eV": 3.16, "spin_orbit_coupling_included": true, "bare_ionisation_energy_eV": 5.02, "bare_electron_affinity_eV": 0.89}, "fit": "1 cell of Sr₃Sn₂O₇(100) on 1 of SiS₂(010), with [001] along [001], in 30.8 Å² and 72 atoms; the film is strained by −3.2% and −3.6% in the plane and +3.1% along its normal", "values": {"valence_offset_eV": 1.95, "conduction_offset_eV": 2.2, "work_of_separation_J_per_m2": 0.27, "shortest_distance_across_A": 3.28, "interface_dipole_eV": 0.08, "alignment": "staggered (type II), with the lower conduction edge in SiS₂ and the higher valence edge in Sr₃Sn₂O₇"}, "standard_errors": {}, "definitions": {"valence_offset_eV": "The film's valence edge less the substrate's.", "conduction_offset_eV": "The film's conduction edge less the substrate's.", "work_of_separation_J_per_m2": "The energy to part the interface into two relaxed slabs, with the film still strained.", "shortest_distance_across_A": "The shortest distance between an atom of the substrate and one of the film.", "interface_dipole_eV": "How far joining raises the film's levels against the substrate's, from where a common vacuum level puts them."}, "search": ["the learned potential PET-MAD, with D3's dispersion, relaxed 32 placings, and has a work of separation of 0.41 J/m² for this one", "SiS₂ ends, before relaxing and in one cell of its face, in S₂, Si₂ at 1.1 Å, S₂ at 2.3 Å", "Sr₃Sn₂O₇ ends, before relaxing and in one cell of its face, in Sr₂O₂, Sn₂O₂ at 1.9 Å, O₂ at 2.3 Å"], "other_endings": [], "bonding": "shortest distance across 3.28 Å (Sr–S, the film's atom first); contacts within 1.17 times their covalent radii and 0.7 Å of both atoms' shortest: Sr–S 6.5 per nm² at 3.28 Å", "structure": {"cell_A": [[5.525, 0.0, 0.0], [0.0, 5.58, 0.0], [0.0, 0.0, 51.84]], "symbols": "S S Si Si S S S S Si Si S S S S Si Si S S S S Si Si S S O O Sr Sr O O Sn Sn O O Sr Sr O O O O Sn Sn O O Sr Sr O O O O Sr Sr O O Sn Sn O O Sr Sr O O O O Sn Sn O O Sr Sr O O", "substrate_atoms": 24, "positions_from_the_learned_potential_A": [[5.52, 3.94, 6.6], [2.76, 1.65, 6.6], [4.14, 2.79, 7.75], [1.38, 2.79, 7.75], [5.52, 1.63, 8.89], [2.76, 3.95, 8.89], [2.76, 1.17, 11.46], [0.0, 4.41, 11.46], [1.38, 5.58, 12.59], [4.14, 5.58, 12.59], [2.76, 4.41, 13.72], [0.0, 1.17, 13.72], [0.0, 3.96, 16.21], [2.76, 1.62, 16.21], [4.14, 2.79, 17.34], [1.38, 2.79, 17.34], [0.0, 1.62, 18.47], [2.76, 3.96, 18.47], [2.76, 1.16, 20.95], [5.52, 4.41, 20.95], [1.38, 5.57, 22.07], [4.14, 5.57, 22.07], [2.76, 4.38, 23.19], [5.52, 1.18, 23.19], [5.49, 1.21, 45.24], [2.72, 4.37, 45.24], [5.33, 4.25, 45.12], [2.56, 1.33, 45.12], [0.96, 3.12, 43.31], [3.72, 2.46, 43.31], [5.43, 1.41, 43.18], [2.67, 4.17, 43.18], [1.6, 0.31, 42.98], [4.37, 5.27, 42.98], [2.75, 1.38, 41.08], [5.52, 4.2, 41.08], [2.67, 3.89, 41.1], [5.43, 1.7, 41.1], [1.33, 0.0, 39.34], [4.09, 0.0, 39.35], [2.71, 4.19, 39.03], [5.47, 1.4, 39.03], [1.33, 2.79, 38.75], [4.09, 2.79, 38.75], [2.71, 1.38, 37.1], [5.47, 4.2, 37.1], [2.71, 4.46, 36.95], [5.47, 1.13, 36.95], [5.47, 3.92, 34.67], [2.72, 1.67, 34.67], [5.47, 1.41, 34.51], [2.71, 4.17, 34.51], [1.33, 0.0, 32.87], [4.09, 0.0, 32.86], [5.47, 4.19, 32.59], [2.71, 1.4, 32.59], [1.33, 2.79, 32.27], [4.09, 2.79, 32.27], [2.66, 4.17, 30.52], [5.42, 1.42, 30.51], [2.75, 1.1, 30.52], [5.52, 4.49, 30.52], [1.07, 2.5, 28.65], [3.84, 3.09, 28.66], [2.76, 1.38, 28.43], [5.52, 4.2, 28.43], [1.71, 5.25, 28.31], [4.47, 0.33, 28.31], [2.87, 4.12, 26.48], [0.1, 1.46, 26.48], [2.71, 1.59, 26.38], [5.46, 3.99, 26.38]], "relaxed_positions_A": [[5.52, 3.94, 6.6], [2.76, 1.65, 6.6], [4.14, 2.79, 7.75], [1.38, 2.79, 7.75], [5.52, 1.63, 8.89], [2.76, 3.95, 8.89], [2.76, 1.17, 11.46], [0.0, 4.41, 11.46], [1.38, 5.58, 12.59], [4.14, 5.58, 12.59], [2.76, 4.41, 13.72], [0.0, 1.17, 13.72], [0.0, 3.96, 16.21], [2.76, 1.62, 16.21], [4.14, 2.79, 17.34], [1.38, 2.79, 17.34], [0.0, 1.62, 18.47], [2.76, 3.96, 18.47], [2.76, 1.16, 20.98], [5.52, 4.41, 20.98], [1.38, 5.58, 22.11], [4.14, 5.57, 22.11], [2.76, 4.38, 23.22], [5.52, 1.19, 23.22], [5.49, 1.21, 45.22], [2.73, 4.37, 45.23], [5.34, 4.25, 45.1], [2.57, 1.33, 45.1], [0.97, 3.12, 43.3], [3.73, 2.45, 43.29], [5.44, 1.41, 43.16], [2.68, 4.17, 43.16], [1.61, 0.31, 42.96], [4.37, 5.27, 42.96], [2.76, 1.38, 41.06], [5.53, 4.2, 41.06], [2.67, 3.89, 41.08], [5.44, 1.69, 41.08], [1.34, 0.0, 39.32], [4.1, 0.0, 39.33], [2.72, 4.18, 39.01], [5.48, 1.4, 39.01], [1.33, 2.79, 38.73], [4.1, 2.79, 38.73], [2.72, 1.38, 37.08], [5.48, 4.2, 37.08], [2.72, 4.46, 36.93], [5.48, 1.12, 36.93], [5.47, 3.92, 34.65], [2.72, 1.67, 34.65], [5.48, 1.41, 34.5], [2.72, 4.17, 34.5], [1.33, 0.0, 32.85], [4.1, 0.0, 32.84], [5.48, 4.19, 32.57], [2.72, 1.4, 32.57], [1.34, 2.79, 32.25], [4.1, 2.79, 32.25], [2.67, 4.17, 30.51], [5.44, 1.41, 30.51], [2.75, 1.1, 30.5], [5.52, 4.48, 30.5], [1.07, 2.49, 28.62], [3.84, 3.09, 28.62], [2.76, 1.38, 28.42], [5.52, 4.2, 28.42], [1.7, 5.25, 28.28], [4.46, 0.33, 28.29], [2.86, 4.13, 26.49], [0.1, 1.46, 26.49], [2.71, 1.58, 26.35], [5.47, 4.0, 26.35]], "largest_force_eV_per_A": 0.042}, "notes_on_the_results": {"warnings": ["In the slab of Sr₃Sn₂O₇, the elements' potentials have shifted from the bulk's by amounts that differ by 0.29 eV, and their mean places its edges."]}, "run_times": ["structure search with the learned potential PET-MAD and D3 (72 atoms): 179 s on 16 vCPUs (Intel Xeon).", "r²SCAN+rVV10 potentials and edges of a bulk crystal in our DFT code, 2 runs (6 to 24 atoms): 4 to 11 s each on 16 vCPUs (AMD EPYC).", "HSE06 band edges of a bulk crystal in our DFT code (6 atoms): 7 s on 16 vCPUs (AMD EPYC).", "HSE06 band edges of a bulk crystal in our DFT code (24 atoms): 8 s on 60 vCPUs (AMD EPYC).", "r²SCAN+rVV10 relaxation of a slab in our DFT code, 3 runs (24 to 72 atoms): 29 to 411 s each on 16 vCPUs (AMD EPYC).", "r²SCAN+rVV10 single point of a slab in our DFT code, 3 runs (24 to 72 atoms): 8 to 98 s each on 16 vCPUs (AMD EPYC, Intel Xeon)."]}